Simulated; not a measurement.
{"series": "Wet etching by F⁻ with NH₄⁺, with 3 further water molecules: SiF₃ bound to SiH₃ through a bridge", "what_changes": "the bridge", "about": "These values are gathered from the members' own records, and the series may have further members that aren't given here. A pair of members is compared in the methods that have both. The methods disagree on it if two put it in opposite orders, each by more than any stated margin, and it's otherwise too close to tell if one is within that margin. Signs are counted likewise. A percentage is null where the mean size is within the margin. Agreement between methods doesn't show that they're right.", "quantities": [{"quantity": "the free-energy barrier at 25 °C, in kJ/mol, as the largest rise from the separate reactants, their complex or an intermediate", "methods_and_checks": ["Each cluster is a free molecule, whose name gives the bond that breaks after a dash, or as atoms 1 and 2 of its SMILES, and one step's rate isn't a film's etch rate. The functionals' values are def2-TZVPD single points by PySCF 2.15.1, in SMD water unless another continuum is named, on B3LYP-D4's structures, which a learned potential proposed, and with B3LYP-D4's vibrations. Any CCSD(T) is Psi4 1.11's DLPNO, with MP2's correction to the basis limit and ωB97M-V's solvation. The separate reactants are the cluster alone, and the etchant with its waters, each at 1 mol/L but for water, which is pure. Every method's barrier is along the path whose top is the lowest found by ωB97M-V, though it may start from a minimum beside that path, and every method's highest free energy is on that same path, which needn't be the lowest by the other methods. These calculations missed their check against measurements. ωB97M-V's barriers are 13 kJ/mol (17%) off on average for molecules in water, and order 49 of 53 clearly different pairs rightly, but its differences are about as far off as the measured ones are large. Against films' etch rates it's 27 kJ/mol (30%) off for Si, Ge and their compounds, and 44 (54%) too low for metals' oxides. It orders only 24 of 35 clear pairs of films rightly, and wrongly makes nitride faster than silica in dilute HF, and Ge slower than Si in H₂O₂.", "The etchant's parts start together, and the cost of bringing them together from a dilute bath is left out."], "members": [{"member": "SiF₃–OSiH₃", "note": "Associative. Its zero leaves out the coming together of F⁻ and NH₄⁺ from a dilute bath, whose free energy is −6 kJ/mol by ωB97M-V at 1 mol/L, from three waters round each.", "ωB97M-V": 36.4, "PBE0-D3(BJ)": 35.4, "r²SCAN-D4": 31.1, "LC-ωPBE-D3(BJ)": 39.0, "CCSD(T)": 49.6, "ωB97M-V in C-PCM": 39.0}, {"member": "SiF₃–NHSiH₃", "note": "Associative. Its zero leaves out the coming together of F⁻ and NH₄⁺ from a dilute bath, whose free energy is −6 kJ/mol by ωB97M-V at 1 mol/L, from three waters round each.", "ωB97M-V": 37.3, "PBE0-D3(BJ)": 42.2, "r²SCAN-D4": 38.6, "LC-ωPBE-D3(BJ)": 39.8, "CCSD(T)": 43.3, "ωB97M-V in C-PCM": 35.6}, {"member": "SiF₃–N(SiH₃)₂", "note": "Associative. Its zero leaves out the coming together of F⁻ and NH₄⁺ from a dilute bath, whose free energy is −6 kJ/mol by ωB97M-V at 1 mol/L, from three waters round each.", "ωB97M-V": 39.4, "PBE0-D3(BJ)": 38.6, "r²SCAN-D4": 34.5, "LC-ωPBE-D3(BJ)": 40.8, "ωB97M-V in C-PCM": 40.3}, {"member": "SiF₃–CH₂SiH₃", "note": "Associative. Its zero leaves out the coming together of F⁻ and NH₄⁺ from a dilute bath, whose free energy is −6 kJ/mol by ωB97M-V at 1 mol/L, from three waters round each.", "ωB97M-V": 124.2, "PBE0-D3(BJ)": 124.6, "r²SCAN-D4": 109.5, "LC-ωPBE-D3(BJ)": 130.6, "ωB97M-V in C-PCM": 122.1}], "agreement": {"margin": 4.0, "all methods": {"on_each_member's_sign": {"agree": 4, "disagree": 0}, "on_each_pair's_order": {"agree": 3, "disagree": 2, "too_close_to_tell": 1}}, "PBE0-D3(BJ) against ωB97M-V": {"on_each_member's_sign": {"agree": 4, "disagree": 0}, "on_each_pair's_order": {"agree": 3, "disagree": 0, "too_close_to_tell": 3}, "mean_difference": 0.875, "mean_absolute_difference_as_percent_of_the_mean_size": 3.0, "mean_absolute_difference_in_changes_between_members_as_percent_of_their_mean_size": 7.1}, "r²SCAN-D4 against ωB97M-V": {"on_each_member's_sign": {"agree": 4, "disagree": 0}, "on_each_pair's_order": {"agree": 3, "disagree": 0, "too_close_to_tell": 3}, "mean_difference": -5.9, "mean_absolute_difference_as_percent_of_the_mean_size": 11.0, "mean_absolute_difference_in_changes_between_members_as_percent_of_their_mean_size": 18.2}, "LC-ωPBE-D3(BJ) against ωB97M-V": {"on_each_member's_sign": {"agree": 4, "disagree": 0}, "on_each_pair's_order": {"agree": 3, "disagree": 0, "too_close_to_tell": 3}, "mean_difference": 3.22, "mean_absolute_difference_as_percent_of_the_mean_size": 5.4, "mean_absolute_difference_in_changes_between_members_as_percent_of_their_mean_size": 5.7}, "ωB97M-V in C-PCM against ωB97M-V": {"on_each_member's_sign": {"agree": 4, "disagree": 0}, "on_each_pair's_order": {"agree": 3, "disagree": 0, "too_close_to_tell": 3}, "mean_difference": -0.075, "mean_absolute_difference_as_percent_of_the_mean_size": 3.1, "mean_absolute_difference_in_changes_between_members_as_percent_of_their_mean_size": 6.3}, "CCSD(T) against ωB97M-V": {"on_each_member's_sign": {"agree": 2, "disagree": 0}, "on_each_pair's_order": {"agree": 0, "disagree": 0, "too_close_to_tell": 1}, "mean_difference": 9.6, "mean_absolute_difference_as_percent_of_the_mean_size": 26.1, "mean_absolute_difference_in_changes_between_members_as_percent_of_their_mean_size": null}}}, {"quantity": "the path's highest free energy above the separate reactants at 25 °C, in kJ/mol", "methods_and_checks": ["Each cluster is a free molecule, whose name gives the bond that breaks after a dash, or as atoms 1 and 2 of its SMILES, and one step's rate isn't a film's etch rate. The functionals' values are def2-TZVPD single points by PySCF 2.15.1, in SMD water unless another continuum is named, on B3LYP-D4's structures, which a learned potential proposed, and with B3LYP-D4's vibrations. Any CCSD(T) is Psi4 1.11's DLPNO, with MP2's correction to the basis limit and ωB97M-V's solvation. The separate reactants are the cluster alone, and the etchant with its waters, each at 1 mol/L but for water, which is pure. Every method's barrier is along the path whose top is the lowest found by ωB97M-V, though it may start from a minimum beside that path, and every method's highest free energy is on that same path, which needn't be the lowest by the other methods. These calculations missed their check against measurements. ωB97M-V's barriers are 13 kJ/mol (17%) off on average for molecules in water, and order 49 of 53 clearly different pairs rightly, but its differences are about as far off as the measured ones are large. Against films' etch rates it's 27 kJ/mol (30%) off for Si, Ge and their compounds, and 44 (54%) too low for metals' oxides. It orders only 24 of 35 clear pairs of films rightly, and wrongly makes nitride faster than silica in dilute HF, and Ge slower than Si in H₂O₂.", "The etchant's parts start together, and the cost of bringing them together from a dilute bath is left out."], "members": [{"member": "SiF₃–OSiH₃", "ωB97M-V": 35.6, "PBE0-D3(BJ)": 35.4, "r²SCAN-D4": 31.1, "LC-ωPBE-D3(BJ)": 39.0, "CCSD(T)": 40.6, "ωB97M-V in C-PCM": 35.9}, {"member": "SiF₃–NHSiH₃", "ωB97M-V": 30.0, "PBE0-D3(BJ)": 29.8, "r²SCAN-D4": 24.8, "LC-ωPBE-D3(BJ)": 33.9, "CCSD(T)": 34.4, "ωB97M-V in C-PCM": 29.3}, {"member": "SiF₃–N(SiH₃)₂", "ωB97M-V": 38.2, "PBE0-D3(BJ)": 38.3, "r²SCAN-D4": 34.5, "LC-ωPBE-D3(BJ)": 40.8, "ωB97M-V in C-PCM": 39.0}, {"member": "SiF₃–CH₂SiH₃", "ωB97M-V": 124.2, "PBE0-D3(BJ)": 124.6, "r²SCAN-D4": 109.5, "LC-ωPBE-D3(BJ)": 130.6, "ωB97M-V in C-PCM": 120.8}], "agreement": {"margin": 4.0, "all methods": {"on_each_member's_sign": {"agree": 4, "disagree": 0}, "on_each_pair's_order": {"agree": 5, "disagree": 0, "too_close_to_tell": 1}}, "PBE0-D3(BJ) against ωB97M-V": {"on_each_member's_sign": {"agree": 4, "disagree": 0}, "on_each_pair's_order": {"agree": 5, "disagree": 0, "too_close_to_tell": 1}, "mean_difference": 0.025, "mean_absolute_difference_as_percent_of_the_mean_size": 0.4, "mean_absolute_difference_in_changes_between_members_as_percent_of_their_mean_size": 0.7}, "r²SCAN-D4 against ωB97M-V": {"on_each_member's_sign": {"agree": 4, "disagree": 0}, "on_each_pair's_order": {"agree": 5, "disagree": 0, "too_close_to_tell": 1}, "mean_difference": -7.03, "mean_absolute_difference_as_percent_of_the_mean_size": 12.3, "mean_absolute_difference_in_changes_between_members_as_percent_of_their_mean_size": 11.8}, "LC-ωPBE-D3(BJ) against ωB97M-V": {"on_each_member's_sign": {"agree": 4, "disagree": 0}, "on_each_pair's_order": {"agree": 5, "disagree": 0, "too_close_to_tell": 1}, "mean_difference": 4.07, "mean_absolute_difference_as_percent_of_the_mean_size": 7.1, "mean_absolute_difference_in_changes_between_members_as_percent_of_their_mean_size": 4.2}, "ωB97M-V in C-PCM against ωB97M-V": {"on_each_member's_sign": {"agree": 4, "disagree": 0}, "on_each_pair's_order": {"agree": 5, "disagree": 0, "too_close_to_tell": 1}, "mean_difference": -0.75, "mean_absolute_difference_as_percent_of_the_mean_size": 2.3, "mean_absolute_difference_in_changes_between_members_as_percent_of_their_mean_size": 4.8}, "CCSD(T) against ωB97M-V": {"on_each_member's_sign": {"agree": 2, "disagree": 0}, "on_each_pair's_order": {"agree": 1, "disagree": 0}, "mean_difference": 4.7, "mean_absolute_difference_as_percent_of_the_mean_size": 14.3, "mean_absolute_difference_in_changes_between_members_as_percent_of_their_mean_size": 10.7}}}]}